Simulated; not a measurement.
{"capacitor": "A film of polar (Pca2₁) Hf₀.₅Zr₀.₅O₂ (001), 8 cation planes thick, at the polar bulk's lattice, between Cu(111) electrodes, polarised upwards, with one O moved from the film's outermost layer into the electrode at the top face", "model": "It's a periodic stack at 0 K, which starts as one domain with abrupt, coherent interfaces, though the search may move their outermost anions. One slab of the electrode joins the film's top to the next image's bottom, which shorts the capacitor. The cell's area is 79.2 Å², each plane has 6 of the film's cations, and the electrodes are strained onto it. The alloy is one ordered arrangement, with the same composition in every layer, so its gap can differ from a random alloy's. Unless a change is named, the film starts stoichiometric, with each face ending in half of a plane of O, one for each outermost cation. Polarisation is counted from the cubic fluorite's, with every O kept between its two planes of cations.", "method": "Plane-wave PAW DFT in VASP 6.6.1 at 520 eV, with 3 irreducible k-points, Gaussian smearing of 0.15 eV and no spin. For each face the learned potential PET-MAD proposed structures, from a basin-hopping search of the registry and the outermost atoms' places, at one orientation of the electrode. Where it found several low ones, they were ranked by three DFT steps each, in a film of 6 cation planes whose middle was held as in the bulk. The whole stack's atoms and its third cell vector were then relaxed in r²SCAN+rVV10, with PET-MAD proposing the steps. Every other method is a single point on that structure. In that relaxed stack PET-MAD tried 18 anions to take and 24 places for the atom. After three DFT steps its best starts had -0.24 eV (where the defect left its sort of site), -0.05 eV (where the defect left its sort of site) and 0.00 eV over the one that was relaxed in r²SCAN+rVV10, as a neutral cell. The defect repeats every 79 Å² (1.3×10¹⁴ cm⁻²), with its nearest image 7.3 Å away. A defect can trade electrons with the electrodes, and a charged one is then a sheet of charge, which can cost more than a dilute one would. No atom enters or leaves the cell. Where atoms took each other's sites, the defect is given where it ended. The emptied site is carried with the cation planes beside it. The bands' shifts are those of the electrostatic potential at the cations. A barrier is the distance from the Fermi level to the film's band edge, extrapolated to its outermost cations along the straight line of the electrostatic potential at its middle's atoms, whose slope is the field. In a polar (001) fluorite that line is fitted with a tail from each face, which falls to 31% a plane, so its field is the one that the middle would have without the faces' distortions. r²SCAN+rVV10's edges are those of a crystal that repeats the film's middle, on a Γ-centred mesh and without spin–orbit coupling. A layer's offset is null where it lacks a fifth or more of the bulk's anions. The outermost layer has the O on both sides of the outermost cations.", "known_errors": "Against measurements of which electrode takes more oxygen from Hf₀.₅Zr₀.₅O₂, three of four pairs are in the right order, which just misses our mark. TiN rightly comes before RuO₂, Mo and Pt, but W wrongly comes after Pt, by 0.3 eV (9%). Faces of nearly the same energy can have very different barriers, and the search can miss a lower one. Between HfO₂, Hf₀.₅Zr₀.₅O₂ and ZrO₂ on one electrode, beyond the usual shift between those films, 30% of the barriers differed by over 0.25 eV (14% of their mean), and the worst by 2.5 eV, which can reverse the change on switching. So such a difference may come from the face that was found, and not from the film or electrode.", "numerical_checks": "The relaxation took 5 DFT points, and left a largest force of 0.024 eV/Å. A single point with spin ended with no moment over 0.05 µB.", "the_film's_bulk": {"lattice": "stress-free", "atoms_in_its_cell": 12, "that_cell's_r²SCAN+rVV10_edges_A": [5.245, 5.035, 5.057], "angles_deg": [90.0, 90.0, 90.0], "gaps_eV": {"r²SCAN+rVV10": 4.59, "PBEsol": 4.03, "LDA": 3.97, "RPBE": 4.14, "TASK": 5.33, "HSE06": 5.75}, "the_polar_phase's_r²SCAN+rVV10_polarisation_across_the_film_uC_per_cm2": 54.7, "its_PBEsol_optical_permittivity": 5.22}, "the_electrodes": {"crystal": "fcc Cu", "face": "Cu(111)", "r²SCAN+rVV10_bulk_a_b_c_A": [3.569, 3.569, 3.569], "principal_strains_to_fit_the_film_percent": [0.7, -4.8], "atomic_planes": 5, "atoms_in_its_first_plane": {"Cu": 15}}, "energy_to_make_it_eV": {"r²SCAN+rVV10": 4.03, "PBEsol": 3.7, "LDA": 3.5, "RPBE": 4.14, "the_methods_agree_in_sign": "yes", "PBEsol_on_a_finer_k-mesh": 3.66}, "without_the_defect": {"outcome": "It stays polar, with 113% of the bulk's polarisation across its middle.", "r²SCAN+rVV10_barriers_at_the_bottom_and_top_eV": {"for_electrons": [1.88, 2.74], "for_holes": [2.74, 1.88]}, "r²SCAN+rVV10_upward_field_MV_per_cm": 4.9}, "r²SCAN+rVV10_surroundings": {"the_emptied_site": {"height_above_the_bottom_cation_plane_A": 15.31, "its_nearest_atoms_before_A": "Hf 2.04; Zr 2.08; Hf 2.17; O 2.59; O 2.63; O 2.64; O 2.69; O 2.72", "and_after_A": "O 2.08; Zr 2.15; O 2.16; Hf 2.19; Hf 2.45; O 2.48; O 2.54; O 2.61"}, "the_moved_or_added_atom": {"height_above_the_bottom_cation_plane_A": 20.48, "its_nearest_atoms_A": "Cu 1.91; Cu 1.96; Cu 1.99; Cu 2.01; Cu 2.23; Cu 2.32; Cu 2.68; O 2.90", "Bader_charge_e": -1.09, "depth_past_the_electrode's_first_plane_of_metal_A": 0.52}, "electrons_that_the_electrode's_own_atoms_gain_at_the_bottom_and_top_by_Bader": [0.01, -0.15], "cation_planes_from_the_bottom": {"height_A": [0.0, 2.51, 5.04, 7.57, 10.09, 12.6, 15.06, 17.43], "cations'_offset_above_their_layer's_anions_A": [null, 0.31, 0.32, 0.32, 0.33, 0.34, 0.38, null], "that_offset_in_the_bulk_A": [0.29, 0.29, 0.29, 0.29, 0.29, 0.29, 0.29, 0.29], "states_at_the_Fermi_level_per_eV_and_cation": [0.05, 0.0024, 0.00015, 1.5e-05, 3.9e-05, 0.0006, 0.0055, 0.11], "cations'_mean_Bader_charge_e": [2.59, 2.67, 2.67, 2.68, 2.68, 2.68, 2.66, 2.43], "that_offset_without_the_defect_A": [null, 0.31, 0.32, 0.33, 0.33, 0.34, 0.37, null], "the_defect's_shift_of_the_bands_against_the_Fermi_level_eV": [-0.04, -0.06, -0.07, -0.09, -0.1, -0.14, -0.19, -0.11]}}, "r²SCAN+rVV10_structure": {"formula": "O96Zr24Hf24Cu75", "cell_A": [[5.247, 5.035, 0.0], [-5.242, 10.07, 0.0], [-0.502, 5.535, 31.299]], "only_these_atoms_are_printed": "those within 4.5 Å of the defect", "the_emptied_site_x_y_z_A": [0.47, 11.93, 15.31], "atoms_x_y_z_A": "Hf 0.13 12.74 12.56; Zr -2.49 4.97 12.63; Zr -2.48 10.06 12.66; O -3.26 11.86 13.02; O -0.60 10.95 13.23; O -3.37 6.74 13.28; O 1.22 9.04 13.86; O -1.33 8.53 13.88; O -1.34 13.58 13.88; O -4.05 8.99 13.93; Hf -0.28 9.90 15.03; Zr 2.38 2.59 15.06; Zr -2.78 7.69 15.09; Hf 5.00 5.01 15.10; O -2.26 10.66 15.13; O -2.11 5.75 15.28; O 1.22 9.12 16.37; O -1.32 13.59 16.41; O -1.33 8.57 16.45; O -4.01 9.13 16.47; O -0.56 11.03 16.88; O -3.42 6.85 16.99; O -3.18 11.97 17.29; Zr -2.53 5.09 17.36; Hf 0.14 2.54 17.38; Zr -2.41 10.18 17.40; Hf 0.22 7.58 17.42; Hf 0.13 12.76 17.59; O -0.66 5.82 17.60; Cu 0.29 4.86 19.10; Cu 0.88 9.11 19.87; Cu -3.33 8.17 19.95; Cu -1.79 3.51 19.96; Cu 1.71 6.80 19.97; Cu -1.54 9.78 20.01; Cu -0.85 7.51 20.03; Cu 0.16 11.48 20.06; Cu -2.81 5.81 20.08; Cu 2.41 4.43 20.12; Cu 0.62 2.77 20.13; O -0.95 5.61 20.48; Cu 1.98 8.20 22.06; Cu 0.25 6.52 22.12; Cu 2.69 5.86 22.13; Cu -0.49 8.86 22.14; Cu -2.28 7.22 22.16; Cu -0.83 2.49 22.16; Cu 0.95 4.16 22.17; Cu 1.23 10.53 22.19; Cu -1.54 4.84 22.24; Cu 1.28 5.58 24.20; Cu -1.18 6.27 24.21; Cu -0.47 3.89 24.22; Cu 2.32 9.59 24.24"}, "run_times": ["r²SCAN+rVV10 relaxation of the film's bulk crystal in VASP (12 atoms): 974 s on 32 vCPUs (AMD EPYC).", "r²SCAN+rVV10, PBEsol, LDA, RPBE, TASK band edges of the film's bulk crystal in VASP (12 atoms): 110 s on 32 vCPUs (AMD EPYC).", "HSE06 band edges of the film's bulk crystal in VASP (12 atoms): 2,856 s on 32 vCPUs (AMD EPYC).", "r²SCAN+rVV10 Berry phases and PBEsol optical permittivity of the film's bulk crystal in VASP (12 atoms): 1,084 s on 32 vCPUs (AMD EPYC).", "r²SCAN+rVV10 relaxation of an electrode's bulk crystal in VASP (4 atoms): 247 s on 16 vCPUs (AMD EPYC).", "search for an interface's structure with the learned potential PET-MAD, 2 runs (147 atoms): 1,054 to 1,317 s each on 32 vCPUs (AMD EPYC).", "first relaxation of a capacitor with the learned potential PET-MAD, 8 runs (183 to 219 atoms): 16 to 40 s each on 8 vCPUs (AMD EPYC, Intel Xeon).", "r²SCAN+rVV10 relaxation of a capacitor in VASP, with steps from PET-MAD, 12 runs (183 to 219 atoms): 3,574 to 12,910 s each on 32 vCPUs (AMD EPYC, Intel Xeon).", "search for a defect's site with the learned potential PET-MAD (219 atoms): 534 s on 32 vCPUs (Intel Xeon).", "r²SCAN+rVV10 single point of a capacitor in VASP, with Bader charges by critic2, 2 runs (219 atoms): 4,131 to 5,245 s each on 32 vCPUs (AMD EPYC, Intel Xeon).", "PBEsol, LDA, RPBE single points of a capacitor in VASP, 2 runs (219 atoms): 3,800 to 4,334 s each on 32 vCPUs (AMD EPYC, Intel Xeon).", "PBEsol single point of a capacitor in VASP, 2 runs (219 atoms): 2,885 to 3,723 s each on 32 vCPUs (AMD EPYC, Intel Xeon).", "r²SCAN+rVV10 single point of a capacitor with spin in VASP, 2 runs (219 atoms): 8,069 to 9,293 s each on 32 vCPUs (AMD EPYC, Intel Xeon).", "single points of a capacitor in VASP, with no result: 6,151 s on 32 vCPUs (Intel Xeon).", "r²SCAN+rVV10 band edges and Berry phase of a crystal that repeats the film's middle in VASP (12 atoms): 199 s on 32 vCPUs (AMD EPYC)."]}